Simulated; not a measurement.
{"formula": "AcPtAl4Si2", "space_group": "P4/mmm", "property": "plasma frequency and Fermi velocity", "method": {"name": "r²SCAN", "program": "The DFT code and BoltzTraP2 26.3.1", "known_error": "In our tests on 28 metals, its plasma frequencies missed the measured ones by 13% in the median and were mostly too high, most of all in the magnets Fe and FeSn, at 1.7 and 2.6 times the measured."}, "notes": ["BoltzTraP2 interpolated the bands from 324 irreducible k-points. The sums over the Fermi surface are at 300 K, without spin–orbit coupling. The plasma frequency is Drude's, unscreened. All electrons are taken to have one mean free path λ, which isn't calculated. Correlations that make electrons heavier are left out."], "values": {"plasma_frequency_eV": 4.09, "rms_fermi_velocity_1e5_m_per_s": 6.7, "resistivity_times_mean_free_path_1e-16_ohm_m2": 21.8, "lowest_plasma_frequency_eV": 2.33, "highest_plasma_frequency_eV": 4.73, "resistivity_times_mean_free_path_along_best_axis_1e-16_ohm_m2": 17.1, "resistivity_times_mean_free_path_along_worst_axis_1e-16_ohm_m2": 48.1}, "structure": {"cell": {"a": 4.377, "c": 7.912}, "sites": [["Ac", "1a", 0, 0, 0], ["Pt", "1b", 0, 0, 0.5], ["Al", "4i", 0, 0.5, 0.3309], ["Si", "2h", 0.5, 0.5, 0.1492]], "relaxed_in": "r²SCAN", "starting_structure": "a guess, made by putting other elements into another crystal's structure, and relaxing or resizing it with learned potentials"}, "ground_state": {"method": "r²SCAN", "program": "dft", "energy_above_hull_meV_per_atom": 0, "magnetic_order": "none"}, "notes_on_the_results": {"notes": ["The plasma frequency is 4.73 eV in the ab plane and 2.33 along c, with a root mean square of 4.09. On their own k-mesh, these sums have 0.27 states per eV and atom at the Fermi level.", "The resistivity times λ is 17.1 × 10⁻¹⁶ Ω m² in the ab plane and 48.1 along c, with a harmonic mean of 21.8."]}, "run_times": {"this_property": ["r²SCAN single point with band energies, 2 runs (8 atoms, 294 k-points): 19 s (bands at 60 k-points) and 27 s (bands at 147 k-points) on 4 vCPUs (Intel Xeon).", "r²SCAN single point with band energies, 3 runs (8 atoms, 294 k-points): from 15 s (bands at 320 k-points) to 19 s (bands at 324 k-points) on 16 vCPUs (Intel Xeon), summing to 51 s.", "BoltzTraP2, band interpolation and Boltzmann transport, 3 runs (8 atoms, 4 bands): from 6 s (60 irreducible k-points) to 9 s (147 irreducible k-points) on 4 vCPUs, summing to 21 s.", "Together these used 18 vCPU-minutes."]}}